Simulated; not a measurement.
{"series": "Adsorption of the methylaluminium chlorides on bare α-MoO₃(010)", "what_changes": "the number of Cl", "about": "These values are gathered from the members' own records, and the series may have further members that aren't given here. A pair of members is compared in the methods that have both. The methods disagree on it if two put it in opposite orders, each by more than any stated margin, and it's otherwise too close to tell if one is within that margin. Signs are counted likewise. A percentage is null where the mean size is within the margin. Agreement between methods doesn't show that they're right.", "quantities": [{"quantity": "adsorption energy, in eV", "methods_and_checks": ["Plane-wave PAW DFT, with one adsorbate in a periodic slab's cell. A learned potential proposed the poses, r²SCAN+rVV10 relaxed the best, and the other functionals took its lowest structure, which they relaxed again on metals and left as it was elsewhere, so another form may be lower in them. Each value is for the lowest structure found in which the adsorbate stays whole, counted from the clean slab and the free adsorbate, and is negative for binding. A member that reacted in every start, or in effect in its lowest structure, is missing. Reactions weren't searched for and no barrier was calculated, so a member with no remark on a lower product may be only metastable too. Members can also differ in their cell, as each one's coverage shows, and unlike surfaces in their slab's thickness and in how fully they're ended."], "members": [{"member": "AlMe3", "note": "0.8 per nm²; Al bonded to the surface's O at 1.90 Å; counted from the monomer, though its vapour can be largely dimers; the search also met a lower product of a reaction, at -3.35 eV in r²SCAN+rVV10; that product may have a partly filled band, so its energy may depend more than usual on the coverage; its class is unchecked against measurements; its own record has a doubt", "r²SCAN+rVV10": -0.86, "rev-vdW-DF2": -0.79, "RPBE-D3": -0.71, "HSE06-D3": -0.68}, {"member": "AlMe2Cl", "note": "0.8 per nm²; Al bonded to the surface's O at 1.91 Å; counted from the monomer, though its vapour can be largely dimers; the search also met a lower product of a reaction, at -2.91 eV in r²SCAN+rVV10; that product may have a partly filled band, so its energy may depend more than usual on the coverage; its class is unchecked against measurements; its own record has a doubt", "r²SCAN+rVV10": -0.91, "rev-vdW-DF2": -0.78, "RPBE-D3": -0.7, "HSE06-D3": -0.82}, {"member": "AlCl3", "note": "0.8 per nm²; Al bonded to the surface's O at 1.89 Å; counted from the monomer, though its vapour can be largely dimers; its class is unchecked against measurements", "r²SCAN+rVV10": -1.1, "rev-vdW-DF2": -0.89, "RPBE-D3": -0.83, "HSE06-D3": -1.09, "ωB97M-V": -1.02}], "agreement": {"margin": 0.05, "all methods": {"on_each_member's_sign": {"agree": 3, "disagree": 0}, "on_each_pair's_order": {"agree": 2, "disagree": 0, "too_close_to_tell": 1}}, "rev-vdW-DF2 against r²SCAN+rVV10": {"on_each_member's_sign": {"agree": 3, "disagree": 0}, "on_each_pair's_order": {"agree": 2, "disagree": 0, "too_close_to_tell": 1}, "mean_difference": 0.137, "mean_absolute_difference_as_percent_of_the_mean_size": 14.3, "mean_absolute_difference_in_changes_between_members_as_percent_of_their_mean_size": 58.3}, "RPBE-D3 against r²SCAN+rVV10": {"on_each_member's_sign": {"agree": 3, "disagree": 0}, "on_each_pair's_order": {"agree": 2, "disagree": 0, "too_close_to_tell": 1}, "mean_difference": 0.21, "mean_absolute_difference_as_percent_of_the_mean_size": 22.0, "mean_absolute_difference_in_changes_between_members_as_percent_of_their_mean_size": 50.0}, "HSE06-D3 against r²SCAN+rVV10": {"on_each_member's_sign": {"agree": 3, "disagree": 0}, "on_each_pair's_order": {"agree": 2, "disagree": 0, "too_close_to_tell": 1}, "mean_difference": 0.0933, "mean_absolute_difference_as_percent_of_the_mean_size": 9.8, "mean_absolute_difference_in_changes_between_members_as_percent_of_their_mean_size": 70.8}}}]}